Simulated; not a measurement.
{"property": "ideal tensile strength", "host": "Hf", "host_structure": "hcp", "load": "tension along [0 0 0 1]", "series": ["Ideal strengths of hcp Hf", "The ideal strength of hcp crystals in tension along [0 0 0 1]"], "definition": "The crystal is stretched along [0 0 0 1], which is z, with its atoms and the other five stresses relaxed. The x axis is along [2 -1 -1 0]. The ideal strength is the first peak of the true stress against the engineering strain, along a path that keeps the cell's periodicity and the symmetry that the load leaves. It is an upper bound for a crystal with no defects, and real ones usually fail far below it.", "method": "r²SCAN, PBEsol and RPBE each relaxed the crystal and followed its own path, in VASP 6.6.1 (a patched build), in a cell of 2 atoms with 9,216 k-points and Methfessel–Paxton smearing of 0.16 eV. All values are from plane waves to 600 eV and the PAW dataset Hf_sv_GW. Stresses were corrected for the basis's Pulay stress. An optimiser of ours relaxed whatever the load's symmetry leaves free, until what was left should change the stress by about 1% or 0.02 GPa, though a point, even the peak, can be some 6% high where the crystal is about to give way. The highest point was then nudged, within that symmetry, and relaxed again more tightly. A fall of under 2% or 0.12 GPa isn't counted as a peak. The peak is the highest calculated point, so its strain can be off by half a step, and its stress can be about 2% low. The runs had no spin, and at the highest stress a start from parallel moments found no lower state. r²SCAN's path was tested near its highest stress, and further back if it was unstable there. The test took the phonons by finite displacements (Phonopy), at the 18 wavevectors of a supercell of 36 atoms with 125 k-points, and long waves in every direction from the elastic constants under that stress. It misses instabilities at other wavevectors, and any that has healed by that strain. Wavevectors are in the conventional cell's reciprocal vectors. A long wave's stiffness isn't given where a phonon at Γ is imaginary. There is no spin–orbit coupling, zero-point motion or temperature.", "known_errors": "On the cases calculated so far, the main method missed its check against published measurements, most of them taken from abstracts or at second hand: the limit in tension should be at least the strength of the best whiskers, nanowires and sheets, and was 2.4 times that at the median of 31 axes. But it was over 10% below in 5, mostly fcc metals along [1 1 0], whose measurements are themselves doubtful. Over all, the order was right in 84% of the pairs whose measurements differ by over 30%. In a sample of cases, a finer k-mesh with less smearing moved most peaks by under 1%, but several metals' by up to 7%. Where a curve pauses, the mesh can also decide whether that pause counts as the first peak, and so change the value severalfold. Single points in a second code, our DFT code, on the same structures gave most peak stresses within 2%, and all over 1 GPa within 6%. A metal's first slope is less certain than its peak. ", "doubts": ["Some of these results are doubtful; see the notes after them."], "peak_stress_GPa": {"r2SCAN": 23.0, "PBEsol": 23.5, "RPBE": 20.2}, "agreement": "The methods span 3.3 GPa, or 15% of their mean size.", "strain_at_the_peak_percent": {"r2SCAN": 42.5, "PBEsol": 42.5, "RPBE": 40.0}, "how_the_path_ends": {"r2SCAN, PBEsol and RPBE": "The stress passes through a smooth peak."}, "earlier_instability": "In r²SCAN the path becomes unstable at about 19.6% strain and 17.6 GPa, which is 76% of its highest stress, by a soft phonon at Γ. Beyond that the crystal would leave this path. It may fail there, or turn into a less symmetric form that carries more, which wasn't followed.", "peak_stress_over_modulus_under_this_load_r2SCAN": 0.134, "unstrained_crystal": {"space_group": "P6_3/mmc (194)", "conventional_cell_to_which_the_indices_refer": {"r2SCAN": {"a_ang": 3.194, "c_ang": 5.037, "gamma": 120.0}, "PBEsol": {"a_ang": 3.159, "c_ang": 4.995, "gamma": 120.0}, "RPBE": {"a_ang": 3.231, "c_ang": 5.106, "gamma": 120.0}}, "modulus_under_this_load_from_the_elastic_constants_r2SCAN_GPa": 172, "the_same_from_a_parabola_through_the_path's_first_three_points_r2SCAN_GPa": 170, "structure_r2SCAN": {"cell_ang": [[3.194, 0.0, 0.0], [-1.597, 2.766, 0.0], [0.0, 0.0, 5.037]], "atoms_ang": ["Hf 0.000 1.844 1.259", "Hf 1.597 0.922 3.778"]}}, "path_r2SCAN": {"columns": ["strain_percent", "stress_GPa", "energy_meV_per_atom", "volume_change_percent", "strain_along_x_percent", "strain_along_y_percent", "the_Hf–Hf_bond_that_stretches_most_ang"], "rows": ["0.0 | 0.0 | 0.0 | 0.0 | 0.0 | 0.0 | 3.121", "1.0 | 1.69 | 1.2 | 0.5 | -0.3 | -0.3 | 3.139", "2.5 | 4.17 | 7.2 | 1.3 | -0.6 | -0.6 | 3.166", "5.0 | 8.3 | 28.4 | 2.6 | -1.2 | -1.2 | 3.212", "7.5 | 12.0 | 62.8 | 3.8 | -1.7 | -1.7 | 3.258", "10.0 | 14.8 | 107.7 | 5.0 | -2.3 | -2.3 | 3.304", "12.5 | 16.8 | 159.9 | 5.9 | -3.0 | -3.0 | 3.351", "15.0 | 17.5 | 215.9 | 6.5 | -3.8 | -3.8 | 3.397", "17.5 | 17.3 | 271.4 | 6.7 | -4.7 | -4.7 | 3.441", "20.0 | 17.7 | 326.1 | 7.4 | -5.4 | -5.4 | 3.489", "22.5 | 18.2 | 381.5 | 8.1 | -6.0 | -6.0 | 3.538", "25.0 | 19.2 | 438.6 | 9.4 | -6.4 | -6.4 | 3.59", "27.5 | 20.2 | 498.3 | 11.0 | -6.7 | -6.7 | 3.643", "30.0 | 21.2 | 560.7 | 12.7 | -6.9 | -6.9 | 3.697", "32.5 | 21.9 | 625.3 | 14.3 | -7.1 | -7.1 | 3.751", "35.0 | 22.4 | 691.6 | 16.1 | -7.3 | -7.3 | 3.806", "37.5 | 22.8 | 759.0 | 17.9 | -7.4 | -7.4 | 3.861", "40.0 | 23.0 | 827.1 | 19.9 | -7.5 | -7.5 | 3.917", "42.5 | 23.0 | 895.4 | 21.7 | -7.6 | -7.6 | 3.973", "45.0 | 22.9 | 963.4 | 23.6 | -7.7 | -7.7 | 4.029", "47.5 | 22.6 | 1030.7 | 25.5 | -7.7 | -7.7 | 4.086", "50.0 | 22.2 | 1096.9 | 27.6 | -7.8 | -7.8 | 4.143"]}, "tests_of_stability_r2SCAN": {"columns": ["strain_percent", "lowest_phonon", "stiffness_of_the_softest_long_wave_GPa"], "rows": ["15.0 | 0.73 THz at q = (0, 0.333, 0) | 10.3", "17.5 | 0.67 THz at q = (0, 0.333, 0) | 7.5", "20.0 | 0.47i THz at Γ | –", "22.5 | 0.55i THz at Γ | –", "35.0 | 1.16i THz at q = (0, 0.333, 0) | –"]}, "path_PBEsol_strain_percent_and_stress_GPa": "0.0 0.0; 1.0 1.64; 2.5 3.93; 5.0 7.38; 7.5 10.3; 10.0 12.6; 12.5 13.9; 13.8 14.0; 14.4 14.1; 15.0 14.0; 17.5 14.5; 20.0 15.7; 22.5 17.2; 25.0 18.6; 27.5 20.0; 30.0 21.1; 32.5 22.0; 35.0 22.6; 37.5 23.1; 40.0 23.4; 42.5 23.5; 45.0 23.4; 47.5 23.2; 50.0 22.8", "path_RPBE_strain_percent_and_stress_GPa": "0.0 0.02; 1.0 1.55; 2.5 3.75; 5.0 7.25; 7.5 10.4; 10.0 12.7; 12.5 14.3; 15.0 14.7; 16.2 14.7; 17.5 14.8; 20.0 15.3; 22.5 16.0; 25.0 16.9; 27.5 17.9; 30.0 18.7; 32.5 19.3; 35.0 19.8; 37.5 20.1; 40.0 20.2; 42.5 20.2; 45.0 20.1; 47.5 19.8; 50.0 19.4", "at_the_highest_stress_r2SCAN": {"space_group": "P6_3/mmc (194)", "stresses_xx_yy_zz_yz_xz_xy_GPa_tension_positive": [0.0, 0.0, 23.0, 0.0, 0.0, 0.0], "bonds_in_the_cell_with_their_lengths_unstrained_and_here_ang": ["6 Hf–Hf: 3.12 to 3.97", "6 Hf–Hf: 3.19 to 2.95"], "structure": {"cell_ang": [[2.952, 0.0, 0.0], [-1.476, 2.556, 0.0], [0.0, 0.0, 7.178]], "atoms_ang": ["Hf 0.000 1.704 1.794", "Hf 1.476 0.852 5.383"]}}, "notes_on_the_results": {"doubts": ["In r²SCAN the structure changes abruptly, or the stress dips, just past 15.0% strain and 17.5 GPa, so its highest stress may be another form's.", "In PBEsol the structure changes abruptly, or the stress dips, just past 14.4% strain and 14.1 GPa, so its highest stress may be another form's."]}, "run_times": ["r²SCAN relaxation of the crystal, in VASP (2 atoms): 469 s on 16 vCPUs (AMD EPYC).", "r²SCAN relaxations along the path, in VASP, 2 runs (2 atoms): 771 to 1,234 s each on 16 vCPUs (AMD EPYC).", "r²SCAN single point at the peak, and a trial of moments, in VASP (2 atoms): 359 s on 16 vCPUs (Intel Xeon).", "r²SCAN phonons and stiffness of the unstrained crystal, in VASP (36 atoms): 7,077 s on 32 vCPUs (AMD EPYC).", "r²SCAN phonons and stiffness of the strained crystal, in VASP, 5 runs (36 atoms): 5,858 to 9,270 s each on 32 vCPUs (AMD EPYC).", "PBEsol relaxation of the crystal, in VASP (2 atoms): 74 s on 16 vCPUs (AMD EPYC).", "PBEsol relaxations along the path, in VASP (2 atoms): 731 s on 16 vCPUs (Intel Xeon).", "RPBE relaxation of the crystal, in VASP (2 atoms): 74 s on 16 vCPUs (AMD EPYC).", "RPBE relaxations along the path, in VASP (2 atoms): 1,249 s on 16 vCPUs (AMD EPYC)."]}